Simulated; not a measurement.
{"material": "P2₁3 ZrOS(110) on Pnma SrHfO₃(001)", "family": "junctions of semiconductors and insulators", "design": {"substrate": "SrHfO3", "film": "ZrOS", "fit": 1}, "method": "One abrupt interface between two stoichiometric slabs in vacuum, at 0 K, with the film strained to the substrate. Indices are on the axes of each space group's standard setting. Each crystal was relaxed beforehand in r²SCAN+rVV10 in VASP. The learned potential PET-MAD ranked its faces and endings, and with D3 chose the arrangement, and but for magnetic metals and some other magnets set the film's thinning and inner displacements and each slab's far face, which DFT holds as they are. r²SCAN+rVV10 in our DFT code (PAW, 480 eV, dipole correction) relaxed up to 6 Å on each side of the interface, and the same atoms of each slab alone, for up to three pairs of endings. The values are those of the pair with the highest work of separation less the cost of its two cuts, which is the potential's less what the bare slabs gain in DFT. Band edges are those of the unstrained bulk crystals in HSE06, plus any spin–orbit shift from r²SCAN in VASP, lined up by the atoms' potentials in each slab's middle, and followed to the interface along any field there.", "check_against_measurements": {"summary": "The valence offsets were compared with published measurements on 103 pairs, whatever face was measured, and the conduction offsets on 40, many of them derived from measured gaps. They were 0.91 and 0.93 eV off (root mean square). Half of the valence offsets were within 0.38 eV, but 19 missed by over 1 eV, and the worst by 3.9 eV. Sorted afterwards, those with a face that is said to be made neutral by a partly filled plane, or with a warning of a field, did no better than predicting no change, and those with a gap of over 6 eV were about 1.2 eV off. The work and the dipole are unchecked. About a fifth of the library was added after this comparison: most of its magnets, ordered alloys and semimetals, every crystal of over 24 atoms, and those with Pr, Nd or a noble gas.", "properties": {"valence offset": {"bar": "missed, with a mean error in a change of 0.92 eV, against a bar of 0.35 and 1.76 for predicting no change", "least_change_taken_as_resolved": "0.95 eV"}, "conduction offset": {"bar": "missed, with a mean error in a change of 0.70 eV, against a bar of 0.35 and 1.42 for predicting no change", "least_change_taken_as_resolved": "0.95 eV"}}}, "warnings": ["Nothing tests how far the two crystals would react in time, or whether this interface could be grown. Other faces, endings or oxygen contents can give very different values."], "substrate": {"formula": "SrHfO3", "space_group": "Pnma", "lattice_lengths_A": [5.779, 8.146, 5.761], "face": "(001)", "cells_in_the_ending": 1, "outer_planes_before_relaxing": "O₂, O at 0.9 Å, Sr₂Hf₂ at 1.3 Å, O at 1.7 Å", "on_the_relaxed_bare_face": "each element's outermost atom lies at a depth of 0.0 Å for O, 0.7 Å for Sr and 1.0 Å for Hf", "hse06_gap_eV": 5.74, "r2scan_rvv10_gap_without_spin_orbit_coupling_eV": 4.77, "spin_orbit_coupling_included": true, "bare_ionisation_energy_eV": 7.16, "bare_electron_affinity_eV": 1.42}, "film": {"formula": "ZrOS", "space_group": "P2_13", "lattice_lengths_A": [5.708, 5.708, 5.708], "face": "(110)", "cells_in_the_ending": 1, "outer_planes_before_relaxing": "S, ZrOS at 0.7 Å, ZrO at 1.3 Å, ZrO at 2.0 Å", "on_the_relaxed_bare_face": "each element's outermost atom lies at a depth of 0.0 Å for S, 0.7 Å for O and 1.0 Å for Zr", "note": "The lattice lengths are the unstrained crystal's, and the bare levels the strained film's.", "hse06_gap_eV": 3.48, "r2scan_rvv10_gap_without_spin_orbit_coupling_eV": 2.82, "spin_orbit_coupling_included": true, "bare_ionisation_energy_eV": 7.03, "bare_electron_affinity_eV": 3.55}, "fit": "1 cell of ZrOS(110) on 1 of SrHfO₃(001), with [001] along [100], in 47.1 Å² and 130 atoms; the film is strained by +1.2% and +0.9% in the plane and −0.9% along its normal", "values": {"valence_offset_eV": 1.69, "conduction_offset_eV": -0.57, "work_of_separation_J_per_m2": 1.89, "shortest_distance_across_A": 2.02, "interface_dipole_eV": 1.56, "alignment": "straddling (type I), with the lower conduction edge in ZrOS and the higher valence edge in ZrOS"}, "standard_errors": {}, "definitions": {"valence_offset_eV": "The film's valence edge less the substrate's.", "conduction_offset_eV": "The film's conduction edge less the substrate's.", "work_of_separation_J_per_m2": "The energy to part the interface into two relaxed slabs, with the film still strained.", "shortest_distance_across_A": "The shortest distance between an atom of the substrate and one of the film.", "interface_dipole_eV": "How far joining raises the film's levels against the substrate's, from where a common vacuum level puts them."}, "search": ["the learned potential PET-MAD, with D3's dispersion, relaxed 48 placings of 2 pairs of endings, and has a work of separation of 1.92 J/m² for this one", "SrHfO₃ ends, before relaxing and in one cell of its face, in O₂, O at 0.9 Å, Sr₂Hf₂ at 1.3 Å, O at 1.7 Å", "ZrOS ends, before relaxing and in one cell of its face, in S, ZrOS at 0.7 Å, ZrO at 1.3 Å, ZrO at 2.0 Å", "ZrOS is chiral, and the search may have laid it in either hand"], "other_endings": ["in the same DFT with SrHfO₃ ending in O, O at 0.4 Å, O at 1.2 Å, Sr₂Hf₂ at 1.6 Å (the cut goes through a plane of O₂, and leaves it partly filled, with O), which ranks 0.24 J/m² behind: valence offset +1.50 eV, conduction offset −0.76 eV, dipole +1.10 eV and work of separation 1.77 J/m², with a bare ionisation energy of 7.44 eV for SrHfO₃ and Zr–O nearest across (its joined cell's furthest atom, of O, moved 0.82 Å)"], "bonding": "shortest distance across 2.02 Å (Zr–O, the film's atom first); contacts within 1.17 times their covalent radii and 0.7 Å of both atoms' shortest: Zr–O 4.2 per nm² at 2.02–2.11 Å, O–Sr 2.1 per nm² at 2.44 Å, S–Hf 4.2 per nm² at 2.84–3.13 Å, S–Sr 4.2 per nm² at 3.04–3.12 Å", "structure": {"cell_A": [[5.779, 0.0, 0.0], [0.0, 8.146, 0.0], [0.0, 0.0, 53.76]], "symbols": "O O O Sr Hf Hf Sr O O O O O O Sr Hf Hf Sr O O O O O O Sr Hf Hf Sr O O O O O O Sr Hf Hf Sr O O O O O O Sr Hf Hf Sr O O O O O O Sr Hf Hf Sr O O O O O O Sr Hf Hf Sr O O O S Zr O S Zr O O Zr Zr O S S S Zr O S Zr O O Zr Zr O S S S Zr O S Zr O O Zr Zr O S S S Zr O S Zr O O Zr Zr O S S S Zr O S Zr O O Zr Zr O S S", "substrate_atoms": 70, "positions_from_the_learned_potential_A": [[1.9, 4.03, 7.06], [1.9, 0.05, 7.06], [5.58, 6.11, 7.59], [3.04, 2.04, 7.92], [0.24, 8.1, 8.02], [0.23, 4.12, 8.02], [3.02, 6.11, 7.77], [5.6, 2.04, 8.01], [4.12, 4.26, 9.18], [4.12, 7.96, 9.18], [1.13, 4.31, 9.75], [1.13, 7.91, 9.75], [2.74, 2.04, 10.45], [5.61, 6.11, 10.87], [2.92, 0.01, 10.82], [2.92, 4.07, 10.82], [0.15, 2.04, 10.88], [2.98, 6.11, 11.21], [4.52, 3.78, 12.11], [4.52, 0.29, 12.11], [1.63, 3.78, 12.48], [1.63, 0.29, 12.48], [0.08, 6.11, 13.34], [3.03, 2.04, 13.71], [0.0, 0.0, 13.74], [0.0, 4.07, 13.74], [2.75, 6.11, 13.77], [5.7, 2.04, 14.13], [4.15, 4.36, 14.99], [4.15, 7.85, 14.99], [1.26, 4.36, 15.36], [1.26, 7.85, 15.36], [2.81, 2.04, 16.22], [5.64, 6.11, 16.59], [2.89, 0.0, 16.62], [2.89, 4.07, 16.62], [0.14, 2.04, 16.65], [2.97, 6.11, 17.01], [4.52, 3.78, 17.87], [4.52, 0.29, 17.87], [1.63, 3.78, 18.24], [1.63, 0.29, 18.24], [0.08, 6.11, 19.1], [3.03, 2.04, 19.47], [0.0, 0.0, 19.5], [0.0, 4.07, 19.5], [2.75, 6.11, 19.53], [5.7, 2.04, 19.89], [4.15, 4.36, 20.76], [4.15, 7.85, 20.76], [1.29, 4.23, 21.13], [1.28, 7.99, 21.15], [3.01, 2.03, 22.08], [5.74, 6.11, 22.26], [2.92, 8.14, 22.45], [2.92, 4.08, 22.43], [0.01, 1.98, 22.32], [2.74, 6.11, 22.69], [4.74, 4.15, 23.41], [4.72, 8.0, 23.47], [1.98, 3.82, 24.3], [1.95, 0.3, 24.28], [0.4, 6.09, 24.81], [3.14, 2.03, 25.77], [0.07, 8.13, 25.11], [0.09, 4.01, 25.02], [2.95, 6.19, 25.32], [5.44, 2.02, 24.74], [4.52, 4.58, 26.48], [4.35, 8.06, 26.44], [3.13, 0.07, 46.7], [2.75, 5.92, 45.67], [0.32, 1.24, 45.94], [4.0, 3.85, 46.19], [1.83, 2.37, 45.38], [1.22, 4.43, 45.41], [4.39, 6.48, 44.68], [4.8, 0.44, 44.69], [5.57, 4.93, 44.01], [3.17, 1.61, 44.02], [1.29, 7.1, 43.95], [0.36, 2.4, 43.29], [3.22, 4.42, 42.71], [2.7, 1.79, 41.98], [0.28, 5.18, 42.0], [4.2, 7.85, 41.99], [1.86, 6.46, 41.43], [1.39, 0.34, 41.24], [4.27, 2.4, 40.76], [4.75, 4.43, 40.57], [5.58, 0.94, 40.02], [3.18, 5.7, 39.99], [1.3, 3.06, 40.01], [0.36, 6.46, 39.33], [3.25, 0.35, 38.66], [2.69, 5.88, 37.98], [0.29, 1.12, 38.0], [4.19, 3.76, 37.99], [1.86, 2.39, 37.43], [1.39, 4.42, 37.24], [4.27, 6.47, 36.76], [4.75, 0.36, 36.57], [5.58, 5.01, 36.02], [3.18, 1.62, 35.99], [1.3, 7.13, 36.01], [0.36, 2.39, 35.33], [3.25, 4.43, 34.66], [2.69, 1.81, 33.98], [0.29, 5.19, 34.0], [4.19, 7.83, 33.99], [1.86, 6.46, 33.43], [1.39, 0.34, 33.24], [4.27, 2.4, 32.76], [4.75, 4.42, 32.6], [5.58, 0.94, 31.98], [3.16, 5.68, 32.02], [1.3, 3.05, 32.01], [0.34, 6.46, 31.31], [3.24, 0.3, 30.69], [2.64, 5.9, 30.03], [0.28, 1.12, 29.95], [4.21, 3.78, 30.08], [1.94, 2.35, 29.47], [1.48, 4.42, 29.22], [4.12, 6.42, 28.7], [4.7, 0.31, 28.5], [5.48, 4.95, 28.22], [3.34, 1.73, 28.16], [1.19, 7.04, 27.75], [0.57, 2.47, 27.32]], "relaxed_positions_A": [[1.9, 4.03, 7.06], [1.9, 0.05, 7.06], [5.58, 6.11, 7.59], [3.04, 2.04, 7.92], [0.24, 8.1, 8.02], [0.23, 4.12, 8.02], [3.02, 6.11, 7.77], [5.6, 2.04, 8.01], [4.12, 4.26, 9.18], [4.12, 7.96, 9.18], [1.13, 4.31, 9.75], [1.13, 7.91, 9.75], [2.74, 2.04, 10.45], [5.61, 6.11, 10.87], [2.92, 0.01, 10.82], [2.92, 4.07, 10.82], [0.15, 2.04, 10.88], [2.98, 6.11, 11.21], [4.52, 3.78, 12.11], [4.52, 0.29, 12.11], [1.63, 3.78, 12.48], [1.63, 0.29, 12.48], [0.08, 6.11, 13.34], [3.03, 2.04, 13.71], [0.0, 0.0, 13.74], [0.0, 4.07, 13.74], [2.75, 6.11, 13.77], [5.7, 2.04, 14.13], [4.15, 4.36, 14.99], [4.15, 7.85, 14.99], [1.26, 4.36, 15.36], [1.26, 7.85, 15.36], [2.81, 2.04, 16.22], [5.64, 6.11, 16.59], [2.89, 0.0, 16.62], [2.89, 4.07, 16.62], [0.14, 2.04, 16.65], [2.97, 6.11, 17.01], [4.52, 3.78, 17.87], [4.52, 0.29, 17.87], [1.63, 3.78, 18.24], [1.63, 0.29, 18.24], [0.08, 6.11, 19.1], [3.03, 2.04, 19.47], [0.0, 0.0, 19.5], [0.0, 4.07, 19.5], [2.75, 6.11, 19.53], [5.7, 2.04, 19.89], [4.15, 4.36, 20.76], [4.15, 7.85, 20.76], [1.28, 4.22, 21.14], [1.28, 8.0, 21.15], [3.02, 2.03, 22.08], [5.73, 6.11, 22.25], [2.92, 8.14, 22.44], [2.92, 4.08, 22.42], [0.01, 2.0, 22.32], [2.74, 6.11, 22.68], [4.74, 4.16, 23.41], [4.72, 8.0, 23.47], [1.99, 3.82, 24.3], [1.96, 0.3, 24.29], [0.4, 6.1, 24.8], [3.14, 2.03, 25.77], [0.08, 8.13, 25.09], [0.09, 4.02, 25.01], [2.97, 6.2, 25.3], [5.46, 2.02, 24.74], [4.54, 4.59, 26.49], [4.39, 8.07, 26.46], [3.12, 0.06, 46.72], [2.75, 5.91, 45.69], [0.32, 1.22, 45.97], [4.0, 3.83, 46.22], [1.83, 2.35, 45.41], [1.21, 4.42, 45.44], [4.38, 6.47, 44.71], [4.79, 0.42, 44.72], [5.57, 4.92, 44.04], [3.17, 1.6, 44.05], [1.28, 7.09, 43.98], [0.36, 2.39, 43.32], [3.22, 4.41, 42.73], [2.7, 1.77, 42.01], [0.28, 5.17, 42.02], [4.19, 7.83, 42.02], [1.86, 6.45, 41.46], [1.38, 0.33, 41.27], [4.27, 2.39, 40.78], [4.75, 4.42, 40.59], [5.58, 0.92, 40.04], [3.17, 5.68, 40.02], [1.3, 3.04, 40.03], [0.36, 6.45, 39.36], [3.25, 0.34, 38.69], [2.68, 5.87, 38.01], [0.28, 1.11, 38.03], [4.19, 3.75, 38.02], [1.86, 2.37, 37.46], [1.38, 4.4, 37.27], [4.27, 6.46, 36.79], [4.75, 0.35, 36.59], [5.58, 5.0, 36.04], [3.17, 1.61, 36.02], [1.3, 7.12, 36.03], [0.36, 2.38, 35.36], [3.25, 4.41, 34.69], [2.68, 1.8, 34.01], [0.28, 5.18, 34.03], [4.19, 7.82, 34.02], [1.86, 6.45, 33.46], [1.38, 0.33, 33.27], [4.27, 2.39, 32.79], [4.75, 4.41, 32.63], [5.59, 0.92, 31.99], [3.16, 5.66, 32.04], [1.3, 3.04, 32.04], [0.34, 6.45, 31.33], [3.25, 0.3, 30.71], [2.66, 5.89, 30.05], [0.3, 1.1, 29.96], [4.22, 3.76, 30.11], [1.96, 2.34, 29.48], [1.48, 4.4, 29.27], [4.16, 6.42, 28.74], [4.72, 0.31, 28.5], [5.5, 4.93, 28.23], [3.34, 1.72, 28.17], [1.23, 7.0, 27.77], [0.58, 2.48, 27.34]], "largest_force_eV_per_A": 0.008}, "run_times": ["structure search with the learned potential PET-MAD and D3 (130 atoms): 288 s on 16 vCPUs (AMD EPYC).", "r²SCAN+rVV10 potentials and edges of a bulk crystal in our DFT code, 2 runs (12 to 20 atoms): 5 to 13 s each on 16 vCPUs (AMD EPYC).", "HSE06 band edges of a bulk crystal in our DFT code (20 atoms): 32 s on 60 vCPUs (AMD EPYC).", "HSE06 band edges of a bulk crystal in our DFT code (12 atoms): 12 s on 16 vCPUs (AMD EPYC).", "r²SCAN+rVV10 relaxation of a slab in our DFT code, 5 runs (60 to 130 atoms): 49 to 640 s each on 16 vCPUs (Intel Xeon).", "r²SCAN+rVV10 single point of a slab in our DFT code, 5 runs (60 to 130 atoms): 37 to 504 s each on 16 vCPUs (Intel Xeon)."]}